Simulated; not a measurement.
{"film": "amorphous In–Ga–Zn oxide (In:Ga:Zn = 1:2:1)", "defect": "an oxygen vacancy", "series": "Oxygen vacancies in amorphous In–Ga–Zn oxide (In:Ga:Zn = 1:2:1), from site to site", "method": "Plane-wave PAW DFT in our DFT code, at the one k-point (¼, ¼, ¼) and at the film's own fixed lattice. r²SCAN found the structures, with the middle of a smooth cutoff at 330 eV in the searches and then at 540 eV. HSE06, DD-PBE0 and HISS are single points at those structures, at 510 eV. DD-PBE0 has 1/ε∞ = 0.287 of exact exchange, by the film's calculated ε∞, and HISS is a double range-separated hybrid. An even number of electrons was relaxed without spin, and then tested for a lower magnetic state in r²SCAN, but in the hybrids only at saddles with a narrow gap. \"HSE06, relaxed\" is no single point, but has each structure converged again in HSE06. At each charge DFT relaxed starting structures about the site, and for a full shell that stayed there a learned potential proposed more. The lowest form at the site was taken, which needn't be the lowest in the cell. Where hops were searched, it then settled, step by step, into any lower minimum that it reaches with its electrons kept, either over less than 0.2 eV or, if that minimum is no hop away, by a way no higher than its lowest hop. Values are for the settled form unless they say otherwise. A vacancy lies at that O site of the perfect film which is left over when all O are matched to those by the least movement, so it can move while trapped electrons stay on some of the same metals. An ionised one often settles at another site, and its main level then includes that move. Annealing, which wasn't done, would let an ionised one find lower sites and the glass close up further about it, and so raise its levels. A hop moves an O or H by over 1.5 Å to another site, or changes what an H is bonded to. It keeps any trapped electrons at every minimum and saddle on its way, and in r²SCAN has a barrier back of at least 0.15 eV. Its barrier is r²SCAN's highest saddle over the start, with no zero-point energy or correction for images. Where it has several, those within 0.1 eV of that one were tested too, and some lower ones, as where its prefactor is large. Its rate adds the waiting time over any of them that lengthens the wait by a quarter or more in some method. An untested one may still be the slowest. A rate is along that one way, and counts no time in any minimum but the start. A hop's end may fall further. A single hop may be undone, so these aren't the activation energies of diffusion. Climbing-image nudged elastic bands (NEBs) ran towards the likeliest neighbouring minima. A saddle was sought at each hump, and any that converged was relaxed down both sides, until saddles, or NEBs with no hump, joined the two ends, or a few rounds had run. The lowest hops found are given, with each sort of end in turn. Rates are from harmonic transition-state theory with quantum modes and no thermal expansion, times Skodje and Truhlar's tunnelling factor for a parabolic barrier. A prefactor is one saddle's rate divided by exp(−barrier/kT), so it includes the zero-point energy, which the barrier leaves out. Every method's rate has r²SCAN's prefactor, in which any other mode within 15 cm⁻¹ of zero counts as 15. The modes are the whole cell's, at the lower cutoff. Structures and charges are r²SCAN's. In, Ga and Zn count as bonded to O within 2.65, 2.35 and 2.5 Å, and to H within 2.45, 2.2 and 2.25. A bond to O is broken or made if it passes that by 0.15 Å on both sides. Coordinates are in Å from the O, the vacant site, the H or the middle of two H.", "film's_making": "The film is modelled by 8 cubic, periodic and stoichiometric cells of 171 atoms, with no surface and no hydrogen of their own. A learned potential cooled each from a melt, at 10 K/ps from 1,900 to 700 K, at no pressure. r²SCAN relaxed the cells to zero pressure, though a cube keeps a shear stress of about 1 GPa, and aged them: it put a vacancy (neutral, and +2) or a proton at each O, or a hydride beside each metal atom, relaxed, undid that and relaxed again, and kept any form that was over 0.04 eV lower with no O–O or metal–metal bond. A wider search can still find lower ones. A sputtered or ALD film isn't made so, and its structure may differ.", "known_errors": "At 34 sites r²SCAN's search was repeated with twice the effort and another seed. Of their 50 lowest barriers, 37 stayed within 0.05 eV. The rest moved by a median of 24%, and three several-fold, mostly as the defect began in another form. At the full cutoff and with opposite finite differences, 12 hops' r²SCAN prefactors moved by 0.08 of a decade (root mean square; 20%), but the harmonic approximation itself wasn't tested. Converged again in cells eight times as large, in r²SCAN at the lower cutoff, 61 barriers moved by 0.10 eV (root mean square; 12% of their mean), and most where the defect rearranges the film widely. Nine more had saddles whose filled level lay over r²SCAN's conduction edge or within 0.3 eV of it, and at least four of those ionised. Even with their electrons kept at the defect, the nine fell by 25% on average (17% in HSE06 at those structures), and two by over 75%. At the same structures, 31 r²SCAN barriers differed in VASP by 0.05 eV (root mean square; 6%). Against the RPA at the same structures, 36 barriers of defects with H were on average 12% lower in r²SCAN, and 7 to 8% in HSE06 and DD-PBE0, while HISS's scattered by 12%. For 24 of bare vacancies, the root mean square difference was 5% in HSE06 and DD-PBE0, 10% in r²SCAN and 14% in HISS. ", "lab_check": "We found no measured barrier or rate that is known to be this defect's, so these values are unchecked. Models of films' anneals and transistors' drift that were built on like calculations have missed their tests against measurements.", "cell": {"atoms": "In18 Ga36 Zn18 O99", "side_Å": 12.88, "film's_density_g/cm³": 5.66}, "site": "cell 2, site 124 (Ga2Zn), an O that was chosen at random, apart from its cell's others", "charges": [{"charge": "+2", "start": {"vacant_O_site_in_the_perfect_film,_which_isn't_the_chosen_one": {"its_metals_(and_how_many_O_each_has)": "Ga at 2.00 Å (5 O), Zn at 2.10 Å (5 O), In at 2.11 Å (5 O), In at 2.12 Å (5 O)", "Bader_charge_e": -1.3, "electron's_potential_energy_over_the_mean_at_O_eV": 0.37}}, "search": "23 relaxations at neighbouring places, 137 NEBs and 137 saddles, after pooling with another search in this cell", "hops": [{"hop": "the vacancy moves", "saddles_on_the_way": 6, "at_the_highest": "a rearrangement on the way", "film's_change": {"furthest_move": "O by 2.40 Å", "move_over_0.5_Å": "3 O, 3 Zn, 1 In and 2 Ga", "bonds_broken": "2 In–O, 3 Ga–O and 3 Zn–O", "bonds_made": "4 In–O, 3 Ga–O and 4 Zn–O"}, "saddle": {"its_unstable_mode_moves_most": "O", "moving_O's_metals": "Zn at 1.90 Å (4 O), Zn at 1.93 Å (4 O), In at 2.22 Å (5 O)", "atoms_within_3.5_Å_of_the_moving_O_xyz": "O 0.00 0.00 0.00; Zn -0.28 1.53 1.09; Zn 0.08 -1.85 -0.53; In -0.75 0.87 -1.90; O -1.48 2.08 -0.36; Zn -2.13 -1.06 1.06; O -0.47 -1.24 -2.39; Ga 2.94 0.25 0.53; O -1.81 -2.43 -0.29; O 2.25 -0.71 1.94; O 1.58 -2.80 0.02; O 1.15 1.38 -2.76; O -0.31 1.33 3.03", "imaginary_wavenumber_cm⁻¹": 157}, "end": {"metals_about_the_emptied_site": "InZn3"}, "end_over_the_start_eV": {"r²SCAN": -0.41, "HSE06": -0.39, "DD-PBE0": -0.39, "HISS": -0.32, "HSE06, relaxed": -0.38}, "barrier_eV": {"r²SCAN": 0.52, "HSE06": 0.55, "DD-PBE0": 0.55, "HISS": 0.64, "HSE06, relaxed": 0.56}, "barrier's_range_across_methods": {"eV": 0.12, "percent_of_their_mean": 22}, "zero-point_change_eV": -0.01, "rates": {"100 °C": {"prefactor_THz": 0.35, "log10_of_the_rate_per_second": {"r²SCAN": 4.5, "HSE06": 4.1, "DD-PBE0": 4.1, "HISS": 2.9, "HSE06, relaxed": 4.0}, "range_in_decades": 1.6}, "250 °C": {"prefactor_THz": 0.32, "log10_of_the_rate_per_second": {"r²SCAN": 6.5, "HSE06": 6.2, "DD-PBE0": 6.2, "HISS": 5.3, "HSE06, relaxed": 6.1}, "range_in_decades": 1.2}, "400 °C": {"prefactor_THz": 0.31, "log10_of_the_rate_per_second": {"r²SCAN": 7.6, "HSE06": 7.4, "DD-PBE0": 7.3, "HISS": 6.7, "HSE06, relaxed": 7.3}, "range_in_decades": 0.9}}}, {"hop": "the vacancy moves", "saddles_on_the_way": 4, "film's_change": {"furthest_move": "O by 2.06 Å", "move_over_0.5_Å": "19 O, 4 Ga, 6 In and 1 Zn", "bonds_broken": "4 In–O, 5 Ga–O and 2 Zn–O", "bonds_made": "6 In–O, 3 Ga–O and 4 Zn–O"}, "saddle": {"its_unstable_mode_moves_most": "O", "moving_O's_metals": "Ga at 1.79 Å (4 O), In at 2.08 Å (5 O), Zn at 2.09 Å (5 O), In at 2.59 Å (6 O)", "atoms_within_3.5_Å_of_the_moving_O_xyz": "O 0.00 0.00 0.00; Ga -1.51 0.33 0.90; In 1.15 -0.16 -1.73; Zn 1.50 0.49 1.37; In -0.07 -2.46 0.81; O -0.52 1.28 2.23; O 2.64 0.03 -0.27; O 0.81 -2.26 -1.17; O -1.62 -1.27 1.85; O 1.59 -1.51 1.84; O -0.26 0.69 -3.01; O -3.07 0.99 0.44; In -0.26 3.16 1.38", "imaginary_wavenumber_cm⁻¹": 101}, "end": {"metals_about_the_emptied_site": "In2Ga"}, "end_over_the_start_eV": {"r²SCAN": -0.48, "HSE06": -0.4, "DD-PBE0": -0.36, "HISS": -0.2, "HSE06, relaxed": -0.4}, "barrier_eV": {"r²SCAN": 0.78, "HSE06": 0.81, "DD-PBE0": 0.84, "HISS": 0.97, "HSE06, relaxed": 0.8}, "barrier's_range_across_methods": {"eV": 0.19, "percent_of_their_mean": 23}, "zero-point_change_eV": -0.04, "rates": {"100 °C": {"prefactor_THz": 46.0, "log10_of_the_rate_per_second": {"r²SCAN": 3.1, "HSE06": 2.8, "DD-PBE0": 2.3, "HISS": 0.5, "HSE06, relaxed": 2.8}, "range_in_decades": 2.6}, "250 °C": {"prefactor_THz": 42.0, "log10_of_the_rate_per_second": {"r²SCAN": 6.1, "HSE06": 5.9, "DD-PBE0": 5.5, "HISS": 4.3, "HSE06, relaxed": 5.9}, "range_in_decades": 1.9}, "400 °C": {"prefactor_THz": 40.0, "log10_of_the_rate_per_second": {"r²SCAN": 7.8, "HSE06": 7.6, "DD-PBE0": 7.3, "HISS": 6.3, "HSE06, relaxed": 7.6}, "range_in_decades": 1.4}}}, {"hop": "the vacancy moves", "saddles_on_the_way": 8, "at_the_highest": "a rearrangement on the way", "film's_change": {"furthest_move": "O by 1.71 Å", "move_over_0.5_Å": "12 O, 3 In, 3 Zn and 3 Ga", "bonds_broken": "3 In–O, 4 Ga–O and 3 Zn–O", "bonds_made": "5 In–O, 3 Ga–O and 4 Zn–O"}, "saddle": {"its_unstable_mode_moves_most": "In", "moving_O's_metals": "Ga at 1.85 Å (4 O), In at 2.14 Å (6 O)", "atoms_within_3.5_Å_of_the_moving_O_xyz": "O 0.00 0.00 0.00; Ga 0.68 1.24 -1.19; In -1.83 0.16 1.11; Zn 0.70 -2.19 1.20; O 0.58 0.03 -2.59; In 0.04 -1.93 -1.84; O -1.14 -1.80 1.78; Ga 2.61 0.10 1.27; O 1.54 -2.58 -0.64; O -0.45 2.77 -1.37; O 1.77 1.32 2.24; O -2.91 1.47 -0.22; O 2.25 2.22 -1.09; O 3.30 -0.40 -0.40; O 2.10 -1.37 2.29; O -3.24 -1.29 0.12; O -1.66 1.51 2.68", "imaginary_wavenumber_cm⁻¹": 70}, "end": {"metals_about_the_emptied_site": "InGa2"}, "end_over_the_start_eV": {"r²SCAN": 0.6, "HSE06": 0.6, "DD-PBE0": 0.6, "HISS": 0.67, "HSE06, relaxed": 0.61}, "barrier_eV": {"r²SCAN": 0.87, "HSE06": 0.89, "DD-PBE0": 0.88, "HISS": 0.95, "HSE06, relaxed": 0.9}, "barrier's_range_across_methods": {"eV": 0.08, "percent_of_their_mean": 9}, "zero-point_change_eV": -0.01, "other_saddles_that_slow_it": [{"over_r²SCAN's_highest_eV": {"r²SCAN": 0.0, "HSE06": -0.03, "DD-PBE0": -0.04, "HISS": -0.08}, "imaginary_wavenumber_cm⁻¹": 114, "zero-point_change_eV": -0.01, "prefactor_THz": {"100 °C": 4.7, "250 °C": 4.9, "400 °C": 5.1}}], "rates": {"100 °C": {"prefactor_THz": 6.9, "log10_of_the_rate_per_second": {"r²SCAN": 0.7, "HSE06": 0.6, "DD-PBE0": 0.8, "HISS": -0.1, "HSE06, relaxed": 0.4}, "range_in_decades": 0.9}, "250 °C": {"prefactor_THz": 7.0, "log10_of_the_rate_per_second": {"r²SCAN": 4.1, "HSE06": 4.0, "DD-PBE0": 4.2, "HISS": 3.6, "HSE06, relaxed": 3.9}, "range_in_decades": 0.6}, "400 °C": {"prefactor_THz": 7.1, "log10_of_the_rate_per_second": {"r²SCAN": 6.0, "HSE06": 5.9, "DD-PBE0": 6.0, "HISS": 5.6, "HSE06, relaxed": 5.8}, "range_in_decades": 0.5}}, "notes": ["Its rates count the other saddle given too, while the barrier and the prefactor beside them are those of r²SCAN's highest alone. A height over it is from single points at both saddles, as the search left them, with spin tested only at a narrow gap. Relaxed HSE06 takes HSE06's."]}, {"hop": "the vacancy moves", "saddles_on_the_way": 4, "at_the_highest": "a rearrangement on the way", "film's_change": {"furthest_move": "O by 2.30 Å", "move_over_0.5_Å": "8 O, 3 Zn, 1 In and 2 Ga", "bonds_broken": "4 In–O, 1 Ga–O and 6 Zn–O", "bonds_made": "3 In–O, 1 Ga–O and 4 Zn–O"}, "saddle": {"its_unstable_mode_moves_most": "Zn", "moving_O's_metals": "Ga at 1.92 Å (4 O), Zn at 2.00 Å (4 O), Zn at 2.01 Å (5 O)", "atoms_within_3.5_Å_of_the_moving_O_xyz": "O 0.00 0.00 0.00; Ga -0.66 0.27 1.78; Zn -1.19 -1.60 -0.11; Zn 0.26 0.40 -1.95; O -1.42 -1.40 1.83; O 2.14 -0.36 -1.83; Ga 2.05 -1.86 -0.68; O -2.35 -0.72 -1.65; O 1.41 2.20 -1.39; In 2.83 0.94 -0.28; O 0.63 0.78 2.95; O 1.23 -2.83 0.64; O -2.02 1.42 2.29; Ga 0.32 3.35 -0.44; O 3.21 -1.01 0.55", "imaginary_wavenumber_cm⁻¹": 38}, "end": {"metals_about_the_emptied_site": "Ga2Zn"}, "end_over_the_start_eV": {"r²SCAN": 1.27, "HSE06": 1.22, "DD-PBE0": 1.21, "HISS": 1.22, "HSE06, relaxed": 1.22}, "barrier_eV": {"r²SCAN": 1.51, "HSE06": 1.47, "DD-PBE0": 1.47, "HISS": 1.5, "HSE06, relaxed": 1.46}, "barrier's_range_across_methods": {"eV": 0.04, "percent_of_their_mean": 3}, "zero-point_change_eV": 0.02, "rates": {"100 °C": {"prefactor_THz": 8.5, "log10_of_the_rate_per_second": {"r²SCAN": -7.4, "HSE06": -6.9, "DD-PBE0": -6.9, "HISS": -7.3, "HSE06, relaxed": -6.8}, "range_in_decades": 0.6}, "250 °C": {"prefactor_THz": 9.9, "log10_of_the_rate_per_second": {"r²SCAN": -1.5, "HSE06": -1.1, "DD-PBE0": -1.1, "HISS": -1.4, "HSE06, relaxed": -1.1}, "range_in_decades": 0.4}, "400 °C": {"prefactor_THz": 11.0, "log10_of_the_rate_per_second": {"r²SCAN": 1.7, "HSE06": 2.1, "DD-PBE0": 2.0, "HISS": 1.8, "HSE06, relaxed": 2.1}, "range_in_decades": 0.3}}}]}, {"charge": "0", "start": {"vacant_O_site_in_the_perfect_film": {"its_metals_(and_how_many_O_each_has)": "Ga at 1.84 Å (4 O), Ga at 1.84 Å (4 O), Zn at 1.97 Å (4 O)", "Bader_charge_e": -1.32, "electron's_potential_energy_over_the_mean_at_O_eV": -0.38}}, "search": "13 relaxations at neighbouring places, 24 NEBs and 22 saddles", "ionising": "It can give electrons to the conduction band. In r²SCAN the lowest such way found has its top 1.04 eV over the start. That is only an upper bound, and has no rate, since the band lies well over its true edge at this k-point. That way is lower than any hop that was found at this charge, so in r²SCAN it would probably ionise first.", "hops": [{"hop": "the vacancy moves", "saddles_on_the_way": 2, "film's_change": {"furthest_move": "O by 3.01 Å", "move_over_0.5_Å": "2 O, 3 Zn and 1 Ga", "bonds_broken": "1 In–O, 1 Ga–O and 3 Zn–O", "bonds_made": "4 Ga–O and 2 Zn–O"}, "saddle": {"its_unstable_mode_moves_most": "O", "moving_O's_metals": "Ga at 1.83 Å (4 O), Zn at 1.85 Å (3 O), In at 2.21 Å (4 O)", "imaginary_wavenumber_cm⁻¹": 152}, "end": {"trapped_electrons": {"in_a_bond_whose_level_is_mixed_with_r²SCAN's_highest_valence_state,_or_lies_under_it": "In with 3 O (and gains 0.68 e), Zn with 3 O (and gains 0.28 e)", "closest_of_those_metals": "In–Zn at 2.87 Å, against 3.46 in the perfect film"}, "metals_about_the_emptied_site": "InZn2"}, "end_over_the_start_eV": {"r²SCAN": -1.31, "HSE06": -1.4, "DD-PBE0": -1.42, "HISS": -1.46, "HSE06, relaxed": -1.38}, "barrier_eV": {"r²SCAN": 1.29, "HSE06": 1.45, "DD-PBE0": 1.49, "HISS": 1.59}, "barrier's_range_across_methods": {"eV": 0.3, "percent_of_their_mean": 20}, "zero-point_change_eV": -0.04, "rates": {"100 °C": {"prefactor_THz": 56.0, "log10_of_the_rate_per_second": {"r²SCAN": -3.7, "HSE06": -5.9, "DD-PBE0": -6.3, "HISS": -7.7}, "range_in_decades": 4.0}, "250 °C": {"prefactor_THz": 51.0, "log10_of_the_rate_per_second": {"r²SCAN": 1.3, "HSE06": -0.3, "DD-PBE0": -0.6, "HISS": -1.6}, "range_in_decades": 2.8}, "400 °C": {"prefactor_THz": 49.0, "log10_of_the_rate_per_second": {"r²SCAN": 4.0, "HSE06": 2.8, "DD-PBE0": 2.6, "HISS": 1.8}, "range_in_decades": 2.2}}, "notes": ["At the saddle, in r²SCAN, HSE06, DD-PBE0 and HISS, two electrons are unpaired, though the structure was found without spin.", "At the saddle, a run in relaxed HSE06 failed.", "At the saddle, the program warns of unconfirmed_state in HSE06, DD-PBE0 and HISS."]}]}], "note_on_the_runs": "A run of rough relaxations has up to four, with the time of all and the steps of the longest.", "run_times": ["rough r²SCAN relaxations of a search, in our DFT code, 11 runs (170 atoms): 40 to 578 s each on 8 vCPUs (AMD EPYC).", "rough r²SCAN bands, with their saddles and descents, in our DFT code, 161 runs (170 atoms): 122 to 2,793 s each on 8 vCPUs (AMD EPYC, AMD EPYC 9755, Intel Xeon).", "a rough r²SCAN saddle and its descents, in our DFT code, 3 runs (170 atoms): 554 to 911 s each on 4 vCPUs (AMD EPYC 9755, Intel Xeon).", "r²SCAN saddle search and single point, in our DFT code, 6 runs (170 atoms): 411 to 1,261 s each on 8 vCPUs (AMD EPYC, AMD EPYC 9845, Intel Xeon).", "single points in HSE06, DD-PBE0, HISS, with the search for lower states, in our DFT code, 8 runs (170 atoms): 41 to 68 s each on one H100.", "HSE06 saddle search and single point, in our DFT code, 4 runs (170 atoms): 28 to 41 s each on one H100.", "r²SCAN relaxation and single point, in our DFT code, 5 runs (170 atoms): 224 to 353 s each on 8 vCPUs (AMD EPYC, AMD EPYC 9755, Intel Xeon).", "HSE06 relaxation and single point, in our DFT code, 4 runs (170 atoms): 24 to 26 s each on one H100.", "the whole cell's rough r²SCAN force constants, by finite differences, in our DFT code, 6 runs (170 atoms): 169 to 235 s each on one H100.", "single points in HSE06, DD-PBE0, HISS, with the search for lower states, in our DFT code, 2 runs (170 atoms): 53 to 172 s each on one H200.", "HSE06 relaxation and single point, in our DFT code (170 atoms): 27 s on one H200.", "the whole cell's rough r²SCAN force constants, by finite differences, in our DFT code, 2 runs (170 atoms): 213 to 220 s each on one H200.", "single points in r²SCAN, HSE06, DD-PBE0, HISS, with the search for lower states, in our DFT code, 2 runs (170 atoms): 45 to 52 s each on one H100."]}